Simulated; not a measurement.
{"formula": "Y2Cu5Zn5", "space_group": "Pmmm", "property": "plasma frequency and Fermi velocity", "method": {"name": "r²SCAN", "program": "The DFT code and BoltzTraP2 26.3.1", "known_error": "In our tests on 28 metals, its plasma frequencies missed the measured ones by 13% in the median and were mostly too high, most of all in the magnets Fe and FeSn, at 1.7 and 2.6 times the measured."}, "notes": ["BoltzTraP2 interpolated the bands from 3432 irreducible k-points. The sums over the Fermi surface are at 300 K, without spin–orbit coupling. The plasma frequency is Drude's, unscreened. All electrons are taken to have one mean free path λ, which isn't calculated. Correlations that make electrons heavier are left out."], "structure": {"cell": {"a": 4.131, "b": 5.107, "c": 8.795}, "sites": [["Y", "1a", 0, 0, 0], ["Y", "1g", 0, 0.5, 0.5], ["Cu", "1d", 0.5, 0, 0.5], ["Cu", "2q", 0, 0, 0.3366], ["Cu", "2r", 0, 0.5, 0.1657], ["Zn", "1f", 0.5, 0.5, 0], ["Zn", "4v", 0.5, 0.2493, 0.2542]], "relaxed_in": "r²SCAN", "starting_structure": "a guess, made by putting other elements into another crystal's structure, and relaxing or resizing it with learned potentials"}, "values": {"plasma_frequency_eV": 5.49, "rms_fermi_velocity_1e5_m_per_s": 6.02, "resistivity_times_mean_free_path_1e-16_ohm_m2": 10.6, "lowest_plasma_frequency_eV": 5.02, "highest_plasma_frequency_eV": 6.25, "resistivity_times_mean_free_path_along_best_axis_1e-16_ohm_m2": 8.47, "resistivity_times_mean_free_path_along_worst_axis_1e-16_ohm_m2": 12.7}, "ground_state": {"method": "r²SCAN", "program": "dft", "energy_above_hull_meV_per_atom": 0, "magnetic_order": "none"}, "notes_on_the_results": {"notes": ["The plasma frequency is 6.25 eV along a, 5.11 along b and 5.02 along c, with a root mean square of 5.49. On their own k-mesh, these sums have 0.49 states per eV and atom at the Fermi level.", "The resistivity times λ is 8.47 × 10⁻¹⁶ Ω m² along a, 11.8 along b and 12.7 along c, with a harmonic mean of 10.6."]}, "run_times": {"this_property": ["r²SCAN single point with band energies, 13 runs (12 atoms, 252 k-points): from 12 s (bands at 80 k-points) to 31 s (bands at 858 k-points) on 16 vCPUs (AMD EPYC), summing to 5.4 min.", "BoltzTraP2, band interpolation and Boltzmann transport, 4 runs (12 atoms, 8 bands): from 8 s (80 irreducible k-points) to 20 s (1,296 irreducible k-points) on 4 vCPUs, summing to 52 s.", "BoltzTraP2, band interpolation and Boltzmann transport (12 atoms, 8 bands, 3,432 irreducible k-points): 45 s on 32 vCPUs (Intel Xeon).", "Together these used 1.9 vCPU-hours."]}}